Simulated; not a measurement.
{"series": "Core-level shifts of N in bulk 2H-WSe₂", "what_changes": "its site, its partner and the charge", "about": "These values are gathered from the members' own records, and the series may have further members that aren't given here. A pair of members is compared in the methods that have both. The methods disagree on it if two put it in opposite orders, each by more than any stated margin, and it's otherwise too close to tell if one is within that margin. Signs are counted likewise. A percentage is null where the mean size is within the margin. Agreement between methods doesn't show that they're right.", "quantities": [{"quantity": "its N 1s shift, against the line of N_Se(-1) in the same crystal, in eV", "methods_and_checks": ["Each is a ΔSCF shift in VASP, with a whole core hole, on r²SCAN's structure in a cell of 120 sites, and is positive for a higher binding energy. A small v is a vacancy. This method missed its lab check: r²SCAN's shifts of hosts' atoms were a mean 56% off those measured for the same bonds at surfaces, at interfaces and in films, mostly too large at charged defects and too small at neutral ones, and its shifts of guests were 89% off. That of Si–H in silicon had the wrong sign, and no metal's line was checked."], "members": [{"member": "Cl_Se–N_Se(0)", "note": "The N has 3 W at 2.00 Å.", "r²SCAN": 0.64, "HSE06": 0.65, "PBEsol": 0.61}, {"member": "N_Se–H_i(0)", "note": "The N has 1 H at 1.02 Å and 3 W at 2.10 Å.", "r²SCAN": 1.87, "HSE06": 1.89, "PBEsol": 1.78}, {"member": "N_Se–N_Se(0)", "note": "The N has 3 W at 2.00 to 2.02 Å.", "r²SCAN": 0.61, "HSE06": 0.68, "PBEsol": 0.58}, {"member": "N_Se–O_Se(-1)", "note": "The N has 3 W at 2.02 Å and 1 O at 2.40 Å.", "r²SCAN": -0.11, "HSE06": -0.1, "PBEsol": -0.11}, {"member": "N_Se–Re_W(0)", "note": "The N has 2 W at 2.02 Å and 1 Re at 2.03 Å.", "r²SCAN": 0.58, "HSE06": 0.59, "PBEsol": 0.57}, {"member": "N_Se–v_Se(+1)", "note": "The N has 3 W at 1.95 Å.", "r²SCAN": 2.26, "HSE06": 2.37, "PBEsol": 2.1}, {"member": "N_Se–v_Se(-1)", "note": "The N has 3 W at 1.99 to 2.05 Å. In the search for starts, another spin was too close to this closed shell to tell which is lower.", "r²SCAN": 0.12, "HSE06": 0.13, "PBEsol": 0.12}], "agreement": {"margin": 0.1, "all methods": {"on_each_member's_sign": {"agree": 6, "disagree": 0, "too_close_to_tell": 1}, "on_each_pair's_order": {"agree": 18, "disagree": 0, "too_close_to_tell": 3}}, "HSE06 against r²SCAN": {"on_each_member's_sign": {"agree": 6, "disagree": 0, "too_close_to_tell": 1}, "on_each_pair's_order": {"agree": 18, "disagree": 0, "too_close_to_tell": 3}, "mean_difference": 0.0343, "mean_absolute_difference_as_percent_of_the_mean_size": 3.9, "mean_absolute_difference_in_changes_between_members_as_percent_of_their_mean_size": 4.0}, "PBEsol against r²SCAN": {"on_each_member's_sign": {"agree": 7, "disagree": 0}, "on_each_pair's_order": {"agree": 18, "disagree": 0, "too_close_to_tell": 3}, "mean_difference": -0.0457, "mean_absolute_difference_as_percent_of_the_mean_size": 5.2, "mean_absolute_difference_in_changes_between_members_as_percent_of_their_mean_size": 6.4}}}]}